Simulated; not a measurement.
{"formula": "Nb2Cr3B4", "space_group": "P2_1/c", "property": "orbital make-up of the electronic states", "method": {"name": "r²SCAN, with Löwdin's projections of the states", "program": "our DFT code", "known_error": "In our tests on 61 crystals, our DFT code and VASP agreed within 0.05 eV on a centre and 1 point on a share nine times in ten, but another choice of orbitals often changes a share by 10 to 60% of itself, and typically moves a centre by 0.1 eV, or by 0.3 for an early metal's d and 0.7 for a metal's p."}, "notes": ["Our DFT code projects the states on free atoms' orbitals, made orthogonal by Löwdin's method, and our own script averages over energy, so counts and shares are approximate.", "A shell's centre is the mean energy of the middle 80% of its filled states, over all its element's atoms, and its marks are the means around their 10% and 90% points. Its count includes its share of the bonds, so a formally empty shell has one too.", "Energies are from the Fermi level, and states are counted down to −17 eV. A shell may have gaps between its marks, so its centre is a mean and needn't be a level. Weight in a distant band can pull a mark far out, and the centre too.", "Densities of states are of both spins, and are converged to about 5%, except beside narrow peaks and in dips. Those at the Fermi level are averaged over about 0.1 eV, so beside a steep edge they take in its tail.", "The rest of the states lies in shells that aren't named, such as most elements' outer s, or in no orbital, as between the atoms. Most metals' empty p shells aren't projected on, so their neighbours' counts and shares take in part of that weight."], "structure": {"cell": {"a": 5.775, "b": 5.789, "c": 5.633, "beta": 108.1}, "sites": [["Nb", "4e", 0.3051, 0.1716, 0.4237], ["Cr", "2a", 0, 0, 0], ["Cr", "4e", 0.2475, 0.6802, 0.2509], ["B", "4e", 0.0002, 0.6137, 0.884], ["B", "4e", 0.4264, 0.5358, 0.6217]], "relaxed_in": "r²SCAN", "starting_structure": "a guess, made by putting other elements into another crystal's structure, and relaxing or resizing it with learned potentials"}, "values": {"filled_shells": {"Nb 4d": {"electrons_per_atom": 4.1, "centre_eV": -3.61, "lower_mark_eV": -7.7, "upper_mark_eV": -1.2}, "Cr 3d": {"electrons_per_atom": 5.1, "centre_eV": -2.74, "lower_mark_eV": -5.9, "upper_mark_eV": -0.7}, "B 2p": {"electrons_per_atom": 2.5, "centre_eV": -4.25, "lower_mark_eV": -7.7, "upper_mark_eV": -2.3}}, "states_at_the_fermi_level_per_eV_per_atom": 0.49, "mean_states_per_eV_per_atom_in_ranges_from_the_fermi_level": {"−1.5 to 0 eV": 0.34, "−0.3 to 0 eV": 0.45, "0 to 0.3 eV": 0.58, "0 to 1.5 eV": 0.79}, "shares_at_the_fermi_level_percent": {"Cr 3d": 73, "Nb 4d": 18, "B 2p": 6, "the rest": 2}, "states_at_the_fermi_level_per_eV_per_atom_of_its_element": {"Nb 4d": 0.39, "Cr 3d": 1.07, "B 2p": 0.07}}, "ground_state": {"method": "r²SCAN", "program": "our DFT code", "energy_above_hull_meV_per_atom": 0, "magnetic_order": "none"}, "notes_on_the_results": {"notes": ["Within 1.5 eV of the Fermi level the density of states, per eV and atom and averaged over about 0.1 eV, is highest (1.06) at +1.30 eV. Within 1.5 eV of the Fermi level it is lowest (0.20) at −0.60 eV."]}, "run_times": {"this_property": ["Our DFT code, r²SCAN single point with density of states (18 atoms, 294 k-points, 12×12×12 k-mesh for the density of states): 64 s on 16 vCPUs (AMD EPYC)."]}}